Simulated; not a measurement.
{"material": "F-43m TiPtGe(110) on Fm-3m PbSe(110)", "family": "junctions of semiconductors and insulators", "design": {"substrate": "PbSe", "film": "TiPtGe", "fit": 1}, "method": "One abrupt interface between two stoichiometric slabs in vacuum, at 0 K, with the film strained to the substrate. Indices are on the axes of each space group's standard setting. Each crystal was relaxed beforehand in r²SCAN+rVV10 in VASP. The learned potential PET-MAD ranked its faces and endings, and with D3 chose the arrangement, and but for magnetic metals and some other magnets set the film's thinning and inner displacements and each slab's far face, which DFT holds as they are. r²SCAN+rVV10 in our DFT code (PAW, 480 eV, dipole correction) relaxed up to 6 Å on each side of the interface, and the same atoms of each slab alone, for up to three pairs of endings. The values are those of the pair with the highest work of separation less the cost of its two cuts, which is the potential's less what the bare slabs gain in DFT. Band edges are those of the unstrained bulk crystals in HSE06, plus any spin–orbit shift, lined up by the atoms' potentials in each slab's middle, and followed to the interface along any field there. The spin–orbit shifts of PbSe are HSE06's own, on that build. They're how far the whole zone's edges move, against the mean potential, when the coupling is turned on. The spin–orbit shifts of TiPtGe are from r²SCAN in VASP.", "check_against_measurements": {"summary": "The valence offsets were compared with published measurements on 103 pairs, whatever face was measured, and the conduction offsets on 40, many of them derived from measured gaps. They were 0.91 and 0.93 eV off (root mean square). Half of the valence offsets were within 0.38 eV, but 19 missed by over 1 eV, and the worst by 3.9 eV. Sorted afterwards, those with a face that is said to be made neutral by a partly filled plane, or with a warning of a field, did no better than predicting no change, and those with a gap of over 6 eV were about 1.2 eV off. The work and the dipole are unchecked. About a fifth of the library was added after this comparison: most of its magnets, ordered alloys and semimetals, every crystal of over 24 atoms, and those with Pr, Nd or a noble gas.", "properties": {"valence offset": {"bar": "missed, with a mean error in a change of 0.92 eV, against a bar of 0.35 and 1.76 for predicting no change", "least_change_taken_as_resolved": "0.95 eV"}, "conduction offset": {"bar": "missed, with a mean error in a change of 0.70 eV, against a bar of 0.35 and 1.42 for predicting no change", "least_change_taken_as_resolved": "0.95 eV"}}}, "known_limit": "Our DFT code often warns that a k-mesh, which is shifted off Γ, lacks the crystal's symmetry. For 107 bulk crystals with that warning, the HSE06 gaps were within 0.1 eV of VASP's. Its effect on the slabs is untested.", "warnings": ["Nothing tests how far the two crystals would react in time, or whether this interface could be grown. Other faces, endings or oxygen contents can give very different values."], "caution": "Some of these results are doubtful; see the notes after them.", "substrate": {"formula": "PbSe", "space_group": "Fm-3m", "lattice_lengths_A": [6.145, 6.145, 6.145], "face": "(110)", "cells_in_the_ending": 1, "outer_planes_before_relaxing": "PbSe, PbSe at 2.2 Å", "on_the_relaxed_bare_face": "each element's outermost atom lies at a depth of 0.0 Å for Se and 0.1 Å for Pb", "hse06_gap_eV": 0.15, "r2scan_rvv10_gap_without_spin_orbit_coupling_eV": 0.57, "spin_orbit_coupling_included": true, "bare_ionisation_energy_eV": 4.69, "bare_electron_affinity_eV": 4.54}, "film": {"formula": "TiPtGe", "space_group": "F-43m", "lattice_lengths_A": [5.937, 5.937, 5.937], "face": "(110)", "cells_in_the_ending": 1, "outer_planes_before_relaxing": "TiPtGe, TiPtGe at 2.1 Å", "on_the_relaxed_bare_face": "each element's outermost atom lies at a depth of 0.0 Å for Ti, 0.1 Å for Ge and 0.1 Å for Pt", "note": "The lattice lengths are the unstrained crystal's, and the bare levels the strained film's.", "hse06_gap_eV": 1.5, "r2scan_rvv10_gap_without_spin_orbit_coupling_eV": 1.1, "spin_orbit_coupling_included": true, "bare_ionisation_energy_eV": 4.84, "bare_electron_affinity_eV": 3.34}, "fit": "1 cell of TiPtGe(110) on 1 of PbSe(110), with [1-10] along [1-10], in 26.7 Å² and 55 atoms; the film is strained by +3.5% and +3.5% in the plane and −3.2% along its normal", "values": {"valence_offset_eV": null, "conduction_offset_eV": null, "work_of_separation_J_per_m2": 1.92, "shortest_distance_across_A": 2.6, "interface_dipole_eV": null, "alignment": null}, "standard_errors": {}, "definitions": {"valence_offset_eV": "The film's valence edge less the substrate's.", "conduction_offset_eV": "The film's conduction edge less the substrate's.", "work_of_separation_J_per_m2": "The energy to part the interface into two relaxed slabs, with the film still strained.", "shortest_distance_across_A": "The shortest distance between an atom of the substrate and one of the film.", "interface_dipole_eV": "How far joining raises the film's levels against the substrate's, from where a common vacuum level puts them."}, "search": ["the learned potential PET-MAD, with D3's dispersion, relaxed 32 placings, and has a work of separation of 1.83 J/m² for this one", "PbSe ends, before relaxing and in one cell of its face, in PbSe, PbSe at 2.2 Å", "TiPtGe ends, before relaxing and in one cell of its face, in TiPtGe, TiPtGe at 2.1 Å"], "other_endings": [], "bonding": "shortest distance across 2.60 Å (Pt–Se, the film's atom first); contacts within 1.17 times their covalent radii and 0.7 Å of both atoms' shortest: Pt–Se 3.7 per nm² at 2.60 Å, Ti–Se 7.5 per nm² at 2.80 Å, Pt–Pb 3.7 per nm² at 2.89 Å, Ge–Pb 7.5 per nm² at 3.09–3.10 Å", "structure": {"cell_A": [[4.345, 0.0, 0.0], [0.0, 6.145, 0.0], [0.0, 0.0, 57.6]], "symbols": "Pb Se Pb Se Pb Se Pb Se Pb Se Pb Se Pb Se Pb Se Pb Se Pb Se Pb Se Ti Pt Ge Ti Pt Ge Ti Pt Ge Ti Pt Ge Ti Pt Ge Ti Pt Ge Ti Pt Ge Ti Pt Ge Ti Pt Ge Ti Pt Ge Ti Pt Ge", "substrate_atoms": 22, "positions_from_the_learned_potential_A": [[0.0, 0.2, 6.77], [4.34, 2.99, 6.73], [2.17, 3.08, 8.68], [2.17, 6.14, 8.7], [0.0, 0.03, 11.08], [0.0, 3.04, 11.08], [2.17, 3.07, 13.16], [2.17, 0.0, 13.16], [0.0, 0.0, 15.34], [0.0, 3.07, 15.34], [2.17, 3.07, 17.51], [2.17, 0.0, 17.51], [0.0, 0.0, 19.68], [0.0, 3.07, 19.68], [2.17, 3.07, 21.86], [2.17, 0.0, 21.86], [4.34, 6.14, 24.09], [4.34, 3.05, 24.22], [2.17, 3.21, 26.24], [2.17, 6.05, 26.14], [4.34, 0.54, 28.43], [4.34, 3.42, 28.84], [2.18, 3.67, 50.86], [0.0, 5.06, 50.8], [2.17, 0.27, 50.87], [0.0, 0.52, 48.94], [2.17, 2.0, 48.94], [0.0, 3.44, 48.9], [2.18, 3.55, 46.91], [0.0, 5.05, 46.92], [2.17, 0.4, 46.9], [0.0, 0.48, 44.89], [2.18, 1.99, 44.89], [0.0, 3.48, 44.89], [2.18, 3.56, 42.85], [0.0, 5.06, 42.85], [2.18, 0.41, 42.85], [0.0, 0.48, 40.82], [2.18, 1.99, 40.82], [0.0, 3.48, 40.82], [2.18, 3.56, 38.79], [0.0, 5.06, 38.79], [2.18, 0.41, 38.79], [0.0, 0.48, 36.76], [2.18, 1.99, 36.76], [0.0, 3.48, 36.76], [2.18, 3.55, 34.74], [0.0, 5.06, 34.73], [2.18, 0.42, 34.73], [0.01, 0.48, 32.71], [2.17, 2.02, 32.68], [0.0, 3.46, 32.73], [2.18, 3.42, 30.54], [0.01, 5.08, 30.82], [2.18, 0.41, 30.68]], "relaxed_positions_A": [[0.0, 0.2, 6.77], [4.34, 2.99, 6.73], [2.17, 3.08, 8.68], [2.17, 6.14, 8.7], [0.0, 0.03, 11.08], [0.0, 3.04, 11.08], [2.17, 3.07, 13.16], [2.17, 0.0, 13.16], [0.0, 0.0, 15.34], [0.0, 3.07, 15.34], [2.17, 3.07, 17.51], [2.17, 0.0, 17.51], [0.0, 0.0, 19.68], [0.0, 3.07, 19.68], [2.17, 3.07, 21.86], [2.17, 0.0, 21.86], [4.34, 6.17, 24.1], [4.34, 3.08, 24.17], [2.17, 3.24, 26.22], [2.17, 6.11, 26.14], [4.34, 0.55, 28.45], [4.35, 3.45, 28.75], [2.17, 3.66, 50.87], [-0.0, 5.05, 50.81], [2.17, 0.26, 50.88], [0.0, 0.51, 48.95], [2.17, 1.99, 48.95], [0.0, 3.44, 48.91], [2.18, 3.54, 46.92], [-0.0, 5.04, 46.93], [2.17, 0.39, 46.91], [0.0, 0.48, 44.9], [2.18, 1.98, 44.9], [0.0, 3.47, 44.9], [2.17, 3.55, 42.86], [0.0, 5.05, 42.86], [2.17, 0.4, 42.86], [0.0, 0.48, 40.83], [2.18, 1.98, 40.83], [0.0, 3.47, 40.83], [2.17, 3.55, 38.8], [0.0, 5.05, 38.8], [2.17, 0.4, 38.8], [0.0, 0.48, 36.77], [2.18, 1.98, 36.77], [0.0, 3.47, 36.77], [2.17, 3.55, 34.73], [0.0, 5.05, 34.74], [2.17, 0.4, 34.73], [0.0, 0.47, 32.7], [2.17, 1.99, 32.68], [0.0, 3.44, 32.72], [2.17, 3.39, 30.52], [0.0, 5.04, 30.81], [2.17, 0.42, 30.65]], "largest_force_eV_per_A": 0.066}, "notes_on_the_results": {"warnings": ["Spin–orbit coupling may close or invert PbSe's gap, so its edges may be out by a few tenths of an eV.", "Alone, the slab of TiPtGe has states deep in its gap, as a face that isn't fully reconstructed does. Its bare levels, the dipole and the work may therefore be far from a real surface's, and so may the line-up where the crystals hardly bond.", "The comparison with measurements had no search of the whole zone, and took every spin–orbit shift from r²SCAN, so it doesn't test how the edges of PbSe are found here."], "why_null": "Values of valence_offset_eV, conduction_offset_eV, interface_dipole_eV and alignment that aren't known to be sound are left out."}, "run_times": ["structure search with the learned potential PET-MAD and D3 (55 atoms): 109 s on 16 vCPUs (AMD EPYC).", "r²SCAN+rVV10 potentials and edges of a bulk crystal in our DFT code, 2 runs (2 to 3 atoms): 4 to 5 s each on 16 vCPUs (AMD EPYC).", "HSE06 band edges of a bulk crystal in our DFT code, 2 runs (2 to 3 atoms): 6 to 8 s each on 16 vCPUs (AMD EPYC).", "r²SCAN+rVV10 relaxation of a slab in our DFT code, 3 runs (22 to 55 atoms): 34 to 170 s each on 16 vCPUs (AMD EPYC, Intel Xeon).", "r²SCAN+rVV10 single point of a slab in our DFT code, 3 runs (22 to 55 atoms): 18 to 92 s each on 16 vCPUs (AMD EPYC, Intel Xeon).", "HSE06 band edges of PbSe, at listed points and over the zone, in our DFT code (2 atoms): 9 s on 16 vCPUs (Intel Xeon).", "HSE06 band edges of PbSe over the zone, without and with spin–orbit coupling, each started from r²SCAN, in our DFT code (2 atoms): 41 s on 16 vCPUs (Intel Xeon).", "HSE06 band edges of TiPtGe, at listed points and over the zone, in our DFT code (3 atoms): 16 s on 16 vCPUs (Intel Xeon)."]}